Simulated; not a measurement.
{"series": "Competing phases: a (110) superlattice of rutile TiO₂ and another oxide, with 2 and 2 planes of cations in turn, stress-free", "what_changes": "that oxide", "about": "These values are gathered from the members' own records, and the series may have further members that aren't given here. A pair of members is compared in the methods that have both. The methods disagree on it if two put it in opposite orders, each by more than any stated margin, and it's otherwise too close to tell if one is within that margin. Signs are counted likewise. A percentage is null where the mean size is within the margin. Agreement between methods doesn't show that they're right.", "quantities": [{"quantity": "its energy over the compounds into which it could split, in meV per formula unit", "methods_and_checks": ["DFT in VASP at 0 K, in small ordered cells, from structures that the learned potential PET-MAD proposed. Each functional has its own relaxations, but for HSE06, which is on the r²SCAN+rVV10 structures. For such cells it has no check against measurements."], "members": [{"member": "GeO₂", "r²SCAN+rVV10": 35.3, "PBEsol": 21.9, "LDA": 24.4, "HSE06": 35.9}, {"member": "SnO₂", "r²SCAN+rVV10": 91.1, "PBEsol": 94.3, "LDA": 107.7, "HSE06": 86.0}], "agreement": {"margin": 1.5, "all methods": {"on_each_member's_sign": {"agree": 2, "disagree": 0}, "on_each_pair's_order": {"agree": 1, "disagree": 0}}, "PBEsol against r²SCAN+rVV10": {"on_each_member's_sign": {"agree": 2, "disagree": 0}, "on_each_pair's_order": {"agree": 1, "disagree": 0}, "mean_difference": -5.1, "mean_absolute_difference_as_percent_of_the_mean_size": 13.1, "mean_absolute_difference_in_changes_between_members_as_percent_of_their_mean_size": 29.7}, "LDA against r²SCAN+rVV10": {"on_each_member's_sign": {"agree": 2, "disagree": 0}, "on_each_pair's_order": {"agree": 1, "disagree": 0}, "mean_difference": 2.85, "mean_absolute_difference_as_percent_of_the_mean_size": 21.8, "mean_absolute_difference_in_changes_between_members_as_percent_of_their_mean_size": 49.3}, "HSE06 against r²SCAN+rVV10": {"on_each_member's_sign": {"agree": 2, "disagree": 0}, "on_each_pair's_order": {"agree": 1, "disagree": 0}, "mean_difference": -2.25, "mean_absolute_difference_as_percent_of_the_mean_size": 4.5, "mean_absolute_difference_in_changes_between_members_as_percent_of_their_mean_size": 10.2}}}]}